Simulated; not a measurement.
{"series": "Adsorption of compounds of Ru on TiN(111), with a full layer of NH in the places of the next N", "what_changes": "the ligands", "about": "These values are gathered from the members' own records, and the series may have further members that aren't given here. A pair of members is compared in the methods that have both. The methods disagree on it if two put it in opposite orders, each by more than any stated margin, and it's otherwise too close to tell if one is within that margin. Signs are counted likewise. A percentage is null where the mean size is within the margin. Agreement between methods doesn't show that they're right.", "quantities": [{"quantity": "adsorption energy, in eV", "methods_and_checks": ["Plane-wave PAW DFT, with one adsorbate in a periodic slab's cell. A learned potential proposed the poses, r²SCAN+rVV10 relaxed the best, and the other functionals took its lowest structure, which they relaxed again on metals and left as it was elsewhere, so another form may be lower in them. Each value is for the lowest structure found in which the adsorbate stays whole, counted from the clean slab and the free adsorbate, and is negative for binding. A member that reacted in every start, or in effect in its lowest structure, is missing. Reactions weren't searched for and no barrier was calculated, so a member with no remark on a lower product may be only metastable too. Members can also differ in their cell, as each one's coverage shows, and unlike surfaces in their slab's thickness and in how fully they're ended."], "members": [{"member": "RuO4", "note": "1.1 per nm²; O bonded to the surface's Ti at 1.92 Å, hydrogen-bonded, with 3 Ti–N bonds of the slab opened; its class is unchecked against measurements", "r²SCAN+rVV10": -2.78, "rev-vdW-DF2": -2.09, "vdW-DF2": -3.02}, {"member": "RuCp2", "note": "1.1 per nm²; no bond to the surface; its class is unchecked against measurements", "r²SCAN+rVV10": -0.63, "rev-vdW-DF2": -0.51, "vdW-DF2": -0.52}, {"member": "Ru(chd)(CO)3", "note": "1.1 per nm²; no bond to the surface; its class is unchecked against measurements", "r²SCAN+rVV10": -0.67, "rev-vdW-DF2": -0.55, "vdW-DF2": -0.57}, {"member": "RuCpEt(CO)2", "note": "1.1 per nm²; no bond to the surface; its class is unchecked against measurements", "r²SCAN+rVV10": -0.74, "rev-vdW-DF2": -0.62, "vdW-DF2": -0.63}, {"member": "Ru(dmbd)(CO)3", "note": "1.1 per nm²; hydrogen-bonded; its class is unchecked against measurements", "r²SCAN+rVV10": -0.67, "rev-vdW-DF2": -0.55, "vdW-DF2": -0.6}, {"member": "Ru(C6H6)(chd)", "note": "1.1 per nm²; no bond to the surface; its class is unchecked against measurements", "r²SCAN+rVV10": -0.7, "rev-vdW-DF2": -0.59, "vdW-DF2": -0.6}, {"member": "Ru(EtCp)2", "note": "0.7 per nm²; no bond to the surface; its class is unchecked against measurements", "r²SCAN+rVV10": -0.93, "rev-vdW-DF2": -0.8, "vdW-DF2": -0.83}, {"member": "Ru(EtCp)(dmpd)", "note": "1.1 per nm²; no bond to the surface; without the slab its periodic images attract it by 0.09 eV in r²SCAN+rVV10; its class is unchecked against measurements", "r²SCAN+rVV10": -0.91, "rev-vdW-DF2": -0.78, "vdW-DF2": -0.83}], "agreement": {"margin": 0.05, "all methods": {"on_each_member's_sign": {"agree": 8, "disagree": 0}, "on_each_pair's_order": {"agree": 20, "disagree": 0, "too_close_to_tell": 8}}, "rev-vdW-DF2 against r²SCAN+rVV10": {"on_each_member's_sign": {"agree": 8, "disagree": 0}, "on_each_pair's_order": {"agree": 21, "disagree": 0, "too_close_to_tell": 7}, "mean_difference": 0.193, "mean_absolute_difference_as_percent_of_the_mean_size": 19.2, "mean_absolute_difference_in_changes_between_members_as_percent_of_their_mean_size": 24.2}, "vdW-DF2 against r²SCAN+rVV10": {"on_each_member's_sign": {"agree": 8, "disagree": 0}, "on_each_pair's_order": {"agree": 20, "disagree": 0, "too_close_to_tell": 8}, "mean_difference": 0.0538, "mean_absolute_difference_as_percent_of_the_mean_size": 11.3, "mean_absolute_difference_in_changes_between_members_as_percent_of_their_mean_size": 15.8}}}]}